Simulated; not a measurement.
{"series": "Interstitials diffusing along the Σ3 (111) twin boundary of CoSi (B20)", "what_changes": "the moving element", "about": "These values are gathered from the members' own records, and the series may have further members that aren't given here. A pair of members is compared in the methods that have both. The methods disagree on it if two put it in opposite orders, each by more than any stated margin, and it's otherwise too close to tell if one is within that margin. Signs are counted likewise. A percentage is null where the mean size is within the margin. Agreement between methods doesn't show that they're right.", "quantities": [{"quantity": "migration barrier in the easiest direction, in eV", "methods_and_checks": ["Each migration barrier counts from the lowest state in its own cell, so a boundary that binds the mover can have a higher one than the crystal and still carry more. A migration barrier leaves out the cost of forming the defect. Antisites weren't sought beside a guest, while one of the host's own defects stands for any small group that was found with that atom less or more. Too few measurements could be compared to pass or fail our migration barriers in conducting compounds. The mean error of r²SCAN was 1.56 eV for 3 loosely measured activation energies of guests in films of TiN (205% of their size, with all of ours too high). Such measurements disagree widely, and a film may have open gaps between its grains."], "members": [{"member": "H as an interstitial"}, {"member": "C as an interstitial"}, {"member": "N as an interstitial"}, {"member": "O as an interstitial"}, {"member": "the Si interstitial"}, {"member": "the Co interstitial"}]}, {"quantity": "segregation energy of the lowest state, in eV (negative where it's bound)", "methods_and_checks": [{"for": ["H as an interstitial", "C as an interstitial", "N as an interstitial", "O as an interstitial"], "about": "Each migration barrier counts from the lowest state in its own cell, so a boundary that binds the mover can have a higher one than the crystal and still carry more. A migration barrier leaves out the cost of forming the defect. Antisites weren't sought beside a guest, while one of the host's own defects stands for any small group that was found with that atom less or more. Too few measurements could be compared to pass or fail our migration barriers in conducting compounds. The mean error of r²SCAN was 1.56 eV for 3 loosely measured activation energies of guests in films of TiN (205% of their size, with all of ours too high). Such measurements disagree widely, and a film may have open gaps between its grains."}, {"for": ["the Si interstitial", "the Co interstitial"], "about": "Each migration barrier counts from the lowest state in its own cell, so a boundary that binds the mover can have a higher one than the crystal and still carry more. A migration barrier leaves out the cost of forming the defect. Antisites weren't sought beside a guest, while one of the host's own defects stands for any small group that was found with that atom less or more. Too few measurements could be compared to pass or fail our migration barriers in conducting compounds. The mean error of r²SCAN was 1.56 eV for 3 loosely measured activation energies of guests in films of TiN (205% of their size, with all of ours too high). Such measurements disagree widely, and a film may have open gaps between its grains. The perfect crystal's energy, from which a segregation energy counts, is corrected to a cell of 432 sites, by r²SCAN's change there, in every method. "}], "members": [{"member": "H as an interstitial"}, {"member": "C as an interstitial"}, {"member": "N as an interstitial"}, {"member": "O as an interstitial"}, {"member": "the Si interstitial"}, {"member": "the Co interstitial"}]}, {"quantity": "migration barrier in the easiest direction less the perfect crystal's, in eV", "methods_and_checks": ["Each migration barrier counts from the lowest state in its own cell, so a boundary that binds the mover can have a higher one than the crystal and still carry more. A migration barrier leaves out the cost of forming the defect. Antisites weren't sought beside a guest, while one of the host's own defects stands for any small group that was found with that atom less or more. Too few measurements could be compared to pass or fail our migration barriers in conducting compounds. The mean error of r²SCAN was 1.56 eV for 3 loosely measured activation energies of guests in films of TiN (205% of their size, with all of ours too high). Such measurements disagree widely, and a film may have open gaps between its grains."], "members": [{"member": "H as an interstitial"}, {"member": "C as an interstitial"}, {"member": "N as an interstitial"}, {"member": "O as an interstitial"}, {"member": "the Si interstitial"}, {"member": "the Co interstitial"}]}, {"quantity": "activation energy of that mover's dilute flux in the easiest direction less the perfect crystal's, in eV (with the segregation energy counted)", "methods_and_checks": [{"for": ["H as an interstitial", "C as an interstitial", "N as an interstitial", "O as an interstitial"], "about": "Each migration barrier counts from the lowest state in its own cell, so a boundary that binds the mover can have a higher one than the crystal and still carry more. A migration barrier leaves out the cost of forming the defect. Antisites weren't sought beside a guest, while one of the host's own defects stands for any small group that was found with that atom less or more. Too few measurements could be compared to pass or fail our migration barriers in conducting compounds. The mean error of r²SCAN was 1.56 eV for 3 loosely measured activation energies of guests in films of TiN (205% of their size, with all of ours too high). Such measurements disagree widely, and a film may have open gaps between its grains."}, {"for": ["the Si interstitial", "the Co interstitial"], "about": "Each migration barrier counts from the lowest state in its own cell, so a boundary that binds the mover can have a higher one than the crystal and still carry more. A migration barrier leaves out the cost of forming the defect. Antisites weren't sought beside a guest, while one of the host's own defects stands for any small group that was found with that atom less or more. Too few measurements could be compared to pass or fail our migration barriers in conducting compounds. The mean error of r²SCAN was 1.56 eV for 3 loosely measured activation energies of guests in films of TiN (205% of their size, with all of ours too high). Such measurements disagree widely, and a film may have open gaps between its grains. The perfect crystal's energy, from which a segregation energy counts, is corrected to a cell of 432 sites, by r²SCAN's change there, in every method. "}], "members": [{"member": "H as an interstitial"}, {"member": "C as an interstitial"}, {"member": "N as an interstitial"}, {"member": "O as an interstitial"}, {"member": "the Si interstitial"}, {"member": "the Co interstitial"}]}]}